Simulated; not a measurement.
{"formula": "Th8HfS17", "space_group": "C2/m", "property": "plasma frequency and Fermi velocity", "method": {"name": "r²SCAN", "program": "The DFT code and BoltzTraP2 26.3.1", "known_error": "In our tests on 28 metals, its plasma frequencies missed the measured ones by 13% in the median and were mostly too high, most of all in the magnets Fe and FeSn, at 1.7 and 2.6 times the measured."}, "notes": ["BoltzTraP2 interpolated the bands from 262 irreducible k-points. The sums over the Fermi surface are at 300 K, without spin–orbit coupling. The plasma frequency is Drude's, unscreened. All electrons are taken to have one mean free path λ, which isn't calculated. Correlations that make electrons heavier are left out.", "These are the figures of the magnetic order that is given, and can change much with that order.", "The remaining notes are on the crystal's structure and ground state.", "r²SCAN can give a metal moments that are too large, or that the real one lacks, and can choose the wrong order."], "caution": "The crystal's structure or ground state is in some doubt; see the notes after the results.", "values": {"plasma_frequency_eV": 0.99, "rms_fermi_velocity_1e5_m_per_s": 1.87, "resistivity_times_mean_free_path_1e-16_ohm_m2": 109, "lowest_plasma_frequency_eV": 0.27, "highest_plasma_frequency_eV": 1.4, "resistivity_times_mean_free_path_along_best_axis_1e-16_ohm_m2": 61.2, "resistivity_times_mean_free_path_along_worst_axis_1e-16_ohm_m2": 806, "spin_polarisation_of_current_percent": 10}, "structure": {"cell": {"a": 13.616, "b": 8.772, "c": 10.77, "beta": 101.03}, "sites": [["Th", "4i", 0.2064, 0, 0.4578], ["Th", "4i", 0.3176, 0, 0.9806], ["Th", "8j", 0.0565, 0.2447, 0.7055], ["Hf", "2a", 0, 0, 0], ["S", "2c", 0, 0, 0.5], ["S", "4i", 0.0613, 0, 0.2317], ["S", "4i", 0.2062, 0, 0.7232], ["S", "4i", 0.306, 0, 0.2464], ["S", "4i", 0.4797, 0, 0.8348], ["S", "8j", 0.1267, 0.3024, 0.4703], ["S", "8j", 0.1337, 0.1924, 0.972]], "relaxed_in": "r²SCAN", "starting_structure": "a guess, made by putting other elements into another crystal's structure, and relaxing or resizing it with learned potentials"}, "ground_state": {"method": "r²SCAN", "program": "dft", "energy_above_hull_meV_per_atom": 23, "magnetic_order": "ferromagnetic", "kind_of_order_is_decided_in_this_method": false}, "notes_on_the_results": {"notes": ["The plasma frequency is 1.40 eV along b, 0.95 along c and 0.27 normal to the bc plane, with a root mean square of 0.99.", "The resistivity times λ is 61.2 × 10⁻¹⁶ Ω m² along b, 101 along c and 806 normal to the bc plane, with a harmonic mean of 109.", "The mean plasma frequency is 0.73 eV for the majority spin and 0.66 eV for the minority spin, which add in squares. In these sums the two spins have 0.08 and 0.18 states per eV and atom, with root-mean-square velocities of 2.53 and 1.49 × 10⁵ m/s. With one relaxation time, the current's spin polarisation is 10%, in favour of the majority spin.", "The remaining notes are on the crystal's structure and ground state.", "The magnetic order is undecided, since the lowest states are too close to rank with confidence.", "The ground state's Fermi level lies about 0.3 eV above a gap of about 1.8 eV, with 2 electrons between them for every 26 atoms."]}, "run_times": {"this_property": ["r²SCAN single point with band energies, 5 runs (26 atoms, 144 k-points, spin-polarised): from 1.8 min to 5.0 min (both of those: bands at 320 k-points) on 16 vCPUs, summing to 16 min.", "BoltzTraP2, band interpolation and Boltzmann transport, 3 runs (26 atoms, 12 bands): from 2 s (44 irreducible k-points) to 2 s (262 irreducible k-points) on 4 vCPUs (AMD EPYC), summing to 6 s.", "Together these used 4.3 vCPU-hours."]}}